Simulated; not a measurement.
{"series": "Reactions of WOCl4 in the gas: exchange at W–Cl", "what_changes": "the other molecule", "about": "These values are gathered from the members' own records, and the series may have further members that aren't given here. A pair of members is compared in the methods that have both. The methods disagree on it if two put it in opposite orders, each by more than any stated margin, and it's otherwise too close to tell if one is within that margin. Signs are counted likewise. A percentage is null where the mean size is within the margin. Agreement between methods doesn't show that they're right.", "quantities": [{"quantity": "the reaction's enthalpy at 298 K, in kJ/mol", "methods_and_checks": ["Single points in def2-TZVPD in PySCF, on ωB97X-D3(BJ) structures (or in a few cases ωB97X-V's) that the learned potential OrbMol-v2 proposed, with harmonic thermal terms. Each is one reaction of free molecules in the gas, which was listed by rule, and the pair may react faster in another way. Against measurements on small molecules, ωB97M-V missed three of our five marks. Its reaction enthalpies are off by 7 kJ/mol on average (8%) in 27 cases with no transition metal, which passed, and by 20 (24%) in 14 with one, which missed. Its 16 rates of abstraction are off threefold on average, which passed. Its 12 other rates are off twentyfold, and their changes between like cases by 106%, which missed. The worst are its only two of transition metals: Ti(NMe2)4 with NH3 is ten million times too slow, for no known reason, and Fe(CO)4 with H2, which changes spin, 20,000 times too fast. Its 20 activation energies are off by 7 kJ/mol (42%), which missed. In that order CCSD(T), which lacks that Ti case, is off by 6%, 16%, elevenfold, eightfold and 21%. Four more cases have no calculated rate. Nearly all the rates are of silanes and germanes, and none is of Mo, W, Ru, Rh or Ir, nor of an exchange between centres, a silylation, an addition to an oxo or a transfer of O."], "members": [{"member": "WOCl4 + (CH3)2NNH2 → WO(CH3N(CH3)NH)Cl3 + HCl", "note": "Its own record has doubts.", "ωB97M-V": -46.2, "PW6B95-D3(BJ)": -41.0, "PBE0-D3(BJ)": -39.1, "r²SCAN-D4": -33.3}, {"member": "WOCl4 + (CH3)3CNH2 → WO((CH3)3CNH)Cl3 + HCl", "ωB97M-V": -22.0, "PW6B95-D3(BJ)": -18.0, "PBE0-D3(BJ)": -17.3, "r²SCAN-D4": -10.1}, {"member": "WOCl4 + Al(C2H5)3 → WO(C2H5)Cl3 + Al(C2H5)2Cl", "note": "Its own record has doubts.", "ωB97M-V": -92.3, "PW6B95-D3(BJ)": -85.7, "PBE0-D3(BJ)": -85.3, "r²SCAN-D4": -81.0}, {"member": "WOCl4 + Al(CH3)3 → WO(CH3)Cl3 + Al(CH3)2Cl", "note": "Its own record has doubts.", "ωB97M-V": -76.2, "PW6B95-D3(BJ)": -68.3, "PBE0-D3(BJ)": -68.8, "r²SCAN-D4": -64.6}, {"member": "WOCl4 + Al(N(CH3)2)3 → WO(N(CH3)2)Cl3 + Al(N(CH3)2)2Cl", "note": "Its own record has doubts.", "ωB97M-V": -110.3, "PW6B95-D3(BJ)": -104.8, "PBE0-D3(BJ)": -108.9, "r²SCAN-D4": -104.7}, {"member": "WOCl4 + AlH(CH3)2 → WH(O)Cl3 + Al(CH3)2Cl", "note": "Its own record has doubts.", "ωB97M-V": -102.0, "PW6B95-D3(BJ)": -92.2, "PBE0-D3(BJ)": -94.3, "r²SCAN-D4": -89.0}, {"member": "WOCl4 + AlH3 → WH(O)Cl3 + AlH2Cl", "note": "Its own record has doubts.", "ωB97M-V": -92.7, "PW6B95-D3(BJ)": -83.2, "PBE0-D3(BJ)": -84.8, "r²SCAN-D4": -79.9}, {"member": "WOCl4 + AlI3 → WOCl3I + AlClI2", "ωB97M-V": 0.1, "PW6B95-D3(BJ)": -2.4, "PBE0-D3(BJ)": -0.1, "r²SCAN-D4": -0.3}, {"member": "WOCl4 + BH3 → WH(O)Cl3 + BH2Cl", "ωB97M-V": -28.4, "PW6B95-D3(BJ)": -21.5, "PBE0-D3(BJ)": -24.5, "r²SCAN-D4": -15.9}, {"member": "WOCl4 + CH3C(O)OH → WO(CH3C(O)O)Cl3 + HCl", "note": "Its own record has doubts.", "ωB97M-V": -23.9, "PW6B95-D3(BJ)": -15.8, "PBE0-D3(BJ)": -9.8, "r²SCAN-D4": -18.3}, {"member": "WOCl4 + CH3CH(CH3)OH → WO(CH3CH(CH3)O)Cl3 + HCl", "note": "Its own record has doubts.", "ωB97M-V": -42.7, "PW6B95-D3(BJ)": -36.7, "PBE0-D3(BJ)": -35.0, "r²SCAN-D4": -38.7}, {"member": "WOCl4 + CH3CH2OH → WO(CH3CH2O)Cl3 + HCl", "note": "Its own record has doubts.", "ωB97M-V": -40.2, "PW6B95-D3(BJ)": -34.1, "PBE0-D3(BJ)": -32.5, "r²SCAN-D4": -37.0}, {"member": "WOCl4 + CH3OH → WO(CH3O)Cl3 + HCl", "ωB97M-V": -37.7, "PW6B95-D3(BJ)": -30.8, "PBE0-D3(BJ)": -30.1, "r²SCAN-D4": -35.9}, {"member": "WOCl4 + CH3SH → WO(CH3S)Cl3 + HCl", "ωB97M-V": 12.5, "PW6B95-D3(BJ)": 7.2, "PBE0-D3(BJ)": 5.1, "r²SCAN-D4": 9.3}, {"member": "WOCl4 + Ga(CH3)3 → WO(CH3)Cl3 + Ga(CH3)2Cl", "note": "Its own record has doubts.", "ωB97M-V": -53.7, "PW6B95-D3(BJ)": -47.6, "PBE0-D3(BJ)": -47.9, "r²SCAN-D4": -43.2}, {"member": "WOCl4 + GeH4 → WH(O)Cl3 + GeH3Cl", "note": "Its own record has doubts.", "ωB97M-V": 4.9, "PW6B95-D3(BJ)": 13.7, "PBE0-D3(BJ)": 12.0, "r²SCAN-D4": 22.1}, {"member": "WOCl4 + H2O2 → WO(OOH)Cl3 + HCl", "ωB97M-V": -17.9, "PW6B95-D3(BJ)": -10.4, "PBE0-D3(BJ)": -7.4, "r²SCAN-D4": -21.7}, {"member": "WOCl4 + HBr → WOBrCl3 + HCl", "ωB97M-V": 1.6, "PW6B95-D3(BJ)": -1.0, "PBE0-D3(BJ)": -1.1, "r²SCAN-D4": 1.6}, {"member": "WOCl4 + HCOOH → WO(HCOO)Cl3 + HCl", "note": "Its own record has doubts.", "ωB97M-V": -10.3, "PW6B95-D3(BJ)": -2.3, "PBE0-D3(BJ)": 4.1, "r²SCAN-D4": -5.0}, {"member": "WOCl4 + HI → WOCl3I + HCl", "ωB97M-V": 12.1, "PW6B95-D3(BJ)": 5.5, "PBE0-D3(BJ)": 5.5, "r²SCAN-D4": 11.5}, {"member": "WOCl4 + HN(CH3)2 → WO(N(CH3)2)Cl3 + HCl", "ωB97M-V": -29.6, "PW6B95-D3(BJ)": -22.8, "PBE0-D3(BJ)": -25.2, "r²SCAN-D4": -22.1}, {"member": "WOCl4 + In(CH3)3 → WO(CH3)Cl3 + In(CH3)2Cl", "note": "Its own record has doubts.", "ωB97M-V": -65.3, "PW6B95-D3(BJ)": -60.1, "PBE0-D3(BJ)": -60.4, "r²SCAN-D4": -57.4}, {"member": "WOCl4 + N2H4 → WO(NH2NH)Cl3 + HCl", "note": "Its own record has doubts.", "ωB97M-V": -35.2, "PW6B95-D3(BJ)": -29.5, "PBE0-D3(BJ)": -29.8, "r²SCAN-D4": -26.0}, {"member": "WOCl4 + PH3 → WO(PH2)Cl3 + HCl", "ωB97M-V": 53.4, "PW6B95-D3(BJ)": 55.2, "PBE0-D3(BJ)": 50.9, "r²SCAN-D4": 62.7}, {"member": "WOCl4 + Si2Cl6 → WO(SiCl3)Cl3 + SiCl4", "ωB97M-V": -30.4, "PW6B95-D3(BJ)": -20.4, "PBE0-D3(BJ)": -15.5, "r²SCAN-D4": -6.8}, {"member": "WOCl4 + Si2H6 → WH(O)Cl3 + SiH3SiH2Cl", "note": "Its own record has doubts.", "ωB97M-V": -15.4, "PW6B95-D3(BJ)": -5.1, "PBE0-D3(BJ)": -7.3, "r²SCAN-D4": 1.6}, {"member": "WOCl4 + Si2H6 → WO(SiH3)Cl3 + SiH3Cl", "note": "Its own record has doubts.", "ωB97M-V": -32.9, "PW6B95-D3(BJ)": -20.4, "PBE0-D3(BJ)": -16.3, "r²SCAN-D4": -4.9}, {"member": "WOCl4 + SiH(CH3)3 → WH(O)Cl3 + SiCl(CH3)3", "ωB97M-V": -45.5, "PW6B95-D3(BJ)": -33.3, "PBE0-D3(BJ)": -36.8, "r²SCAN-D4": -29.0}, {"member": "WOCl4 + SiH2Cl2 → WH(O)Cl3 + SiHCl3", "ωB97M-V": -24.4, "PW6B95-D3(BJ)": -13.3, "PBE0-D3(BJ)": -16.1, "r²SCAN-D4": -9.1}, {"member": "WOCl4 + SiH2Cl2 → WO(SiHCl2)Cl3 + HCl", "ωB97M-V": 57.3, "PW6B95-D3(BJ)": 60.9, "PBE0-D3(BJ)": 57.3, "r²SCAN-D4": 76.5}, {"member": "WOCl4 + SiH2I2 → WOCl3I + SiH2ClI", "ωB97M-V": -3.4, "PW6B95-D3(BJ)": -6.4, "PBE0-D3(BJ)": -3.7, "r²SCAN-D4": -2.6}, {"member": "WOCl4 + SiH3N(CH3)2 → WO(N(CH3)2)Cl3 + SiH3Cl", "ωB97M-V": -69.2, "PW6B95-D3(BJ)": -65.0, "PBE0-D3(BJ)": -67.3, "r²SCAN-D4": -64.5}, {"member": "WOCl4 + SiH4 → WO(SiH3)Cl3 + HCl", "ωB97M-V": 59.9, "PW6B95-D3(BJ)": 66.6, "PBE0-D3(BJ)": 61.6, "r²SCAN-D4": 80.6}, {"member": "WOCl4 + SiHCl3 → WO(SiCl3)Cl3 + HCl", "ωB97M-V": 64.7, "PW6B95-D3(BJ)": 66.7, "PBE0-D3(BJ)": 63.4, "r²SCAN-D4": 82.5}, {"member": "WOCl4 + Zn(C2H5)2 → WO(C2H5)Cl3 + Zn(C2H5)Cl", "note": "Its own record has doubts.", "ωB97M-V": -79.8, "PW6B95-D3(BJ)": -73.5, "PBE0-D3(BJ)": -73.6, "r²SCAN-D4": -66.3}], "agreement": {"margin": 4.0, "all methods": {"on_each_member's_sign": {"agree": 30, "disagree": 1, "too_close_to_tell": 4}, "on_each_pair's_order": {"agree": 524, "disagree": 22, "too_close_to_tell": 49}}, "PW6B95-D3(BJ) against ωB97M-V": {"on_each_member's_sign": {"agree": 31, "disagree": 0, "too_close_to_tell": 4}, "on_each_pair's_order": {"agree": 550, "disagree": 3, "too_close_to_tell": 42}, "mean_difference": 5.47, "mean_absolute_difference_as_percent_of_the_mean_size": 15.5, "mean_absolute_difference_in_changes_between_members_as_percent_of_their_mean_size": 10.0}, "PBE0-D3(BJ) against ωB97M-V": {"on_each_member's_sign": {"agree": 31, "disagree": 1, "too_close_to_tell": 3}, "on_each_pair's_order": {"agree": 549, "disagree": 6, "too_close_to_tell": 40}, "mean_difference": 5.2, "mean_absolute_difference_as_percent_of_the_mean_size": 15.0, "mean_absolute_difference_in_changes_between_members_as_percent_of_their_mean_size": 12.5}, "r²SCAN-D4 against ωB97M-V": {"on_each_member's_sign": {"agree": 31, "disagree": 0, "too_close_to_tell": 4}, "on_each_pair's_order": {"agree": 533, "disagree": 16, "too_close_to_tell": 46}, "mean_difference": 9.78, "mean_absolute_difference_as_percent_of_the_mean_size": 24.0, "mean_absolute_difference_in_changes_between_members_as_percent_of_their_mean_size": 17.5}}}, {"quantity": "the enthalpy of the fastest path's highest saddle over the free reactants at 298 K, in kJ/mol", "methods_and_checks": ["Single points in def2-TZVPD in PySCF, on ωB97X-D3(BJ) structures (or in a few cases ωB97X-V's) that the learned potential OrbMol-v2 proposed, with harmonic thermal terms. Each is one reaction of free molecules in the gas, which was listed by rule, and the pair may react faster in another way. Against measurements on small molecules, ωB97M-V missed three of our five marks. Its reaction enthalpies are off by 7 kJ/mol on average (8%) in 27 cases with no transition metal, which passed, and by 20 (24%) in 14 with one, which missed. Its 16 rates of abstraction are off threefold on average, which passed. Its 12 other rates are off twentyfold, and their changes between like cases by 106%, which missed. The worst are its only two of transition metals: Ti(NMe2)4 with NH3 is ten million times too slow, for no known reason, and Fe(CO)4 with H2, which changes spin, 20,000 times too fast. Its 20 activation energies are off by 7 kJ/mol (42%), which missed. In that order CCSD(T), which lacks that Ti case, is off by 6%, 16%, elevenfold, eightfold and 21%. Four more cases have no calculated rate. Nearly all the rates are of silanes and germanes, and none is of Mo, W, Ru, Rh or Ir, nor of an exchange between centres, a silylation, an addition to an oxo or a transfer of O."], "members": [{"member": "WOCl4 + (CH3)2NNH2 → WO(CH3N(CH3)NH)Cl3 + HCl", "note": "Its own record has doubts.", "ωB97M-V": -35.8, "PW6B95-D3(BJ)": -28.0, "PBE0-D3(BJ)": -33.3, "r²SCAN-D4": -33.7}, {"member": "WOCl4 + (CH3)3CNH2 → WO((CH3)3CNH)Cl3 + HCl", "ωB97M-V": 22.4, "PW6B95-D3(BJ)": 24.3, "PBE0-D3(BJ)": 17.7, "r²SCAN-D4": 18.9}, {"member": "WOCl4 + Al(C2H5)3 → WO(C2H5)Cl3 + Al(C2H5)2Cl", "note": "Its own record has doubts.", "ωB97M-V": -26.2, "PW6B95-D3(BJ)": -31.1, "PBE0-D3(BJ)": -22.9, "r²SCAN-D4": -16.5}, {"member": "WOCl4 + Al(CH3)3 → WO(CH3)Cl3 + Al(CH3)2Cl", "note": "Its own record has doubts.", "ωB97M-V": -35.0, "PW6B95-D3(BJ)": -35.4, "PBE0-D3(BJ)": -32.8, "r²SCAN-D4": -28.2}, {"member": "WOCl4 + Al(N(CH3)2)3 → WO(N(CH3)2)Cl3 + Al(N(CH3)2)2Cl", "note": "Its own record has doubts.", "ωB97M-V": -111.0, "PW6B95-D3(BJ)": -113.3, "PBE0-D3(BJ)": -105.1, "r²SCAN-D4": -100.3}, {"member": "WOCl4 + AlH(CH3)2 → WH(O)Cl3 + Al(CH3)2Cl", "note": "Its own record has doubts.", "ωB97M-V": -95.5, "PW6B95-D3(BJ)": -98.3, "PBE0-D3(BJ)": -97.7, "r²SCAN-D4": -95.5}, {"member": "WOCl4 + AlH3 → WH(O)Cl3 + AlH2Cl", "note": "Its own record has doubts.", "ωB97M-V": -81.4, "PW6B95-D3(BJ)": -85.1, "PBE0-D3(BJ)": -81.2, "r²SCAN-D4": -77.1}, {"member": "WOCl4 + CH3C(O)OH → WO(CH3C(O)O)Cl3 + HCl", "note": "Its own record has doubts.", "ωB97M-V": -19.4, "PW6B95-D3(BJ)": -13.7, "PBE0-D3(BJ)": -11.8, "r²SCAN-D4": -16.6}, {"member": "WOCl4 + CH3CH(CH3)OH → WO(CH3CH(CH3)O)Cl3 + HCl", "note": "Its own record has doubts.", "ωB97M-V": -14.5, "PW6B95-D3(BJ)": -8.7, "PBE0-D3(BJ)": -15.7, "r²SCAN-D4": -23.1}, {"member": "WOCl4 + CH3CH2OH → WO(CH3CH2O)Cl3 + HCl", "note": "Its own record has doubts.", "ωB97M-V": -11.2, "PW6B95-D3(BJ)": -5.5, "PBE0-D3(BJ)": -12.4, "r²SCAN-D4": -21.0}, {"member": "WOCl4 + CH3OH → WO(CH3O)Cl3 + HCl", "ωB97M-V": -7.3, "PW6B95-D3(BJ)": -1.5, "PBE0-D3(BJ)": -7.7, "r²SCAN-D4": -17.1}, {"member": "WOCl4 + CH3SH → WO(CH3S)Cl3 + HCl", "ωB97M-V": 18.5, "PW6B95-D3(BJ)": 11.9, "PBE0-D3(BJ)": 2.0, "r²SCAN-D4": 3.3}, {"member": "WOCl4 + Ga(CH3)3 → WO(CH3)Cl3 + Ga(CH3)2Cl", "note": "Its own record has doubts.", "ωB97M-V": -5.3, "PW6B95-D3(BJ)": -5.0, "PBE0-D3(BJ)": -2.2, "r²SCAN-D4": 0.4}, {"member": "WOCl4 + GeH4 → WH(O)Cl3 + GeH3Cl", "note": "Its own record has doubts.", "ωB97M-V": 90.3, "PW6B95-D3(BJ)": 86.2, "PBE0-D3(BJ)": 87.6, "r²SCAN-D4": 96.7}, {"member": "WOCl4 + H2O2 → WO(OOH)Cl3 + HCl", "ωB97M-V": 18.3, "PW6B95-D3(BJ)": 22.4, "PBE0-D3(BJ)": 15.5, "r²SCAN-D4": 1.7}, {"member": "WOCl4 + HBr → WOBrCl3 + HCl", "ωB97M-V": 40.8, "PW6B95-D3(BJ)": 35.5, "PBE0-D3(BJ)": 28.8, "r²SCAN-D4": 28.3}, {"member": "WOCl4 + HCOOH → WO(HCOO)Cl3 + HCl", "note": "Its own record has doubts.", "ωB97M-V": -12.8, "PW6B95-D3(BJ)": -6.5, "PBE0-D3(BJ)": -4.2, "r²SCAN-D4": -9.6}, {"member": "WOCl4 + HI → WOCl3I + HCl", "ωB97M-V": 50.8, "PW6B95-D3(BJ)": 41.2, "PBE0-D3(BJ)": 34.0, "r²SCAN-D4": 36.9}, {"member": "WOCl4 + HN(CH3)2 → WO(N(CH3)2)Cl3 + HCl", "ωB97M-V": 24.1, "PW6B95-D3(BJ)": 26.2, "PBE0-D3(BJ)": 19.7, "r²SCAN-D4": 15.9}, {"member": "WOCl4 + In(CH3)3 → WO(CH3)Cl3 + In(CH3)2Cl", "note": "Its own record has doubts.", "ωB97M-V": -21.2, "PW6B95-D3(BJ)": -22.1, "PBE0-D3(BJ)": -17.2, "r²SCAN-D4": -16.6}, {"member": "WOCl4 + N2H4 → WO(NH2NH)Cl3 + HCl", "note": "Its own record has doubts.", "ωB97M-V": -20.2, "PW6B95-D3(BJ)": -11.6, "PBE0-D3(BJ)": -19.2, "r²SCAN-D4": -20.8}, {"member": "WOCl4 + PH3 → WO(PH2)Cl3 + HCl", "ωB97M-V": 71.3, "PW6B95-D3(BJ)": 65.8, "PBE0-D3(BJ)": 52.1, "r²SCAN-D4": 60.7}, {"member": "WOCl4 + Si2Cl6 → WO(SiCl3)Cl3 + SiCl4", "ωB97M-V": 194.0, "PW6B95-D3(BJ)": 174.8, "PBE0-D3(BJ)": 188.6, "r²SCAN-D4": 198.2}, {"member": "WOCl4 + Si2H6 → WH(O)Cl3 + SiH3SiH2Cl", "note": "Its own record has doubts.", "ωB97M-V": 72.8, "PW6B95-D3(BJ)": 67.0, "PBE0-D3(BJ)": 69.2, "r²SCAN-D4": 80.1}, {"member": "WOCl4 + SiH(CH3)3 → WH(O)Cl3 + SiCl(CH3)3", "ωB97M-V": 45.6, "PW6B95-D3(BJ)": 43.3, "PBE0-D3(BJ)": 44.2, "r²SCAN-D4": 54.0}, {"member": "WOCl4 + SiH2Cl2 → WH(O)Cl3 + SiHCl3", "ωB97M-V": 71.8, "PW6B95-D3(BJ)": 63.4, "PBE0-D3(BJ)": 64.4, "r²SCAN-D4": 74.1}, {"member": "WOCl4 + SiH2Cl2 → WO(SiHCl2)Cl3 + HCl", "ωB97M-V": 145.9, "PW6B95-D3(BJ)": 134.2, "PBE0-D3(BJ)": 123.7, "r²SCAN-D4": 129.6}, {"member": "WOCl4 + SiH2I2 → WOCl3I + SiH2ClI", "ωB97M-V": 75.8, "PW6B95-D3(BJ)": 62.8, "PBE0-D3(BJ)": 67.3, "r²SCAN-D4": 80.3}, {"member": "WOCl4 + SiH3N(CH3)2 → WO(N(CH3)2)Cl3 + SiH3Cl", "ωB97M-V": 12.4, "PW6B95-D3(BJ)": 6.3, "PBE0-D3(BJ)": 14.5, "r²SCAN-D4": 19.8}, {"member": "WOCl4 + SiH4 → WO(SiH3)Cl3 + HCl", "ωB97M-V": 134.9, "PW6B95-D3(BJ)": 126.1, "PBE0-D3(BJ)": 114.8, "r²SCAN-D4": 120.8}, {"member": "WOCl4 + SiHCl3 → WO(SiCl3)Cl3 + HCl", "ωB97M-V": 157.9, "PW6B95-D3(BJ)": 144.3, "PBE0-D3(BJ)": 136.1, "r²SCAN-D4": 143.3}], "agreement": {"margin": 4.0, "all methods": {"on_each_member's_sign": {"agree": 27, "disagree": 0, "too_close_to_tell": 4}, "on_each_pair's_order": {"agree": 418, "disagree": 13, "too_close_to_tell": 34}}, "PW6B95-D3(BJ) against ωB97M-V": {"on_each_member's_sign": {"agree": 30, "disagree": 0, "too_close_to_tell": 1}, "on_each_pair's_order": {"agree": 439, "disagree": 0, "too_close_to_tell": 26}, "mean_difference": -2.61, "mean_absolute_difference_as_percent_of_the_mean_size": 10.8, "mean_absolute_difference_in_changes_between_members_as_percent_of_their_mean_size": 10.0}, "PBE0-D3(BJ) against ωB97M-V": {"on_each_member's_sign": {"agree": 29, "disagree": 0, "too_close_to_tell": 2}, "on_each_pair's_order": {"agree": 436, "disagree": 2, "too_close_to_tell": 27}, "mean_difference": -4.32, "mean_absolute_difference_as_percent_of_the_mean_size": 12.3, "mean_absolute_difference_in_changes_between_members_as_percent_of_their_mean_size": 12.1}, "r²SCAN-D4 against ωB97M-V": {"on_each_member's_sign": {"agree": 28, "disagree": 0, "too_close_to_tell": 3}, "on_each_pair's_order": {"agree": 425, "disagree": 11, "too_close_to_tell": 29}, "mean_difference": -2.06, "mean_absolute_difference_as_percent_of_the_mean_size": 14.0, "mean_absolute_difference_in_changes_between_members_as_percent_of_their_mean_size": 12.9}}}]}